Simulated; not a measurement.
{"series": "Local modes of C on a site of S paired with another defect, in bulk 2H-WS₂", "what_changes": "the partner, with the pair's charge", "about": "These values are gathered from the members' own records, and the series may have further members that aren't given here. A pair of members is compared in the methods that have both. The methods disagree on it if two put it in opposite orders, each by more than any stated margin, and it's otherwise too close to tell if one is within that margin. Signs are counted likewise. A percentage is null where the mean size is within the margin. Agreement between methods doesn't show that they're right.", "quantities": [{"quantity": "the harmonic wavenumber of the highest local vibrational mode of the defect's light atoms and their neighbours, in cm⁻¹", "methods_and_checks": ["Plane-wave PAW DFT in VASP, by finite displacements, in cells of 64 to 224 sites. Each method relaxes the defect itself, on one fixed lattice. A mode counts as local only outside the host's phonon bands, so a defect with none may still vibrate faster than one whose mode lies in a gap between them. Another method's value is for the mode that is highest in r²SCAN, though it may not be that method's own highest. It's r²SCAN's value times their ratio, which may be from a smaller cell or fewer k-points. A small v is a vacancy. For modes of heavier atoms, r²SCAN passed a check against 45 measured lines in semiconductors, with none in an oxide. It found no mode for one. Its harmonic values of the rest were 2.0% off on average and 9% at worst, and its changes between defects in one host were 8% off, with the right sign in 269 of the 270 that were over 3%. HSE06 was about 2% off, and PBEsol and RPBE 3 to 4% too low."], "members": [{"member": "C_S–v_S(-1)", "note": "In r²SCAN it lies 73% above the host's phonon bands. The light atom with the largest share is C (96%), which is nearest to W at 1.96 Å and W at 1.97 Å.", "r²SCAN": 776.0, "HSE06": 784.0, "PBEsol": 764.0, "RPBE": 760.0}, {"member": "C_S–v_S(0)", "note": "In r²SCAN it lies 75% above the host's phonon bands. The light atom with the largest share is C (96%), which is nearest to W at 1.96 Å and W at 1.97 Å.", "r²SCAN": 785.0, "HSE06": 792.0, "PBEsol": 766.0, "RPBE": 761.0}, {"member": "C_S–v_W(-2)", "note": "In r²SCAN it lies 74% above the host's phonon bands. The light atom with the largest share is C (89%), which is nearest to S at 1.79 Å and S at 1.80 Å.", "r²SCAN": 783.0, "HSE06": 817.0, "PBEsol": 765.0, "RPBE": 761.0}, {"member": "C_S–v_W(0)", "note": "In r²SCAN it lies 82% above the host's phonon bands. The light atom with the largest share is C (86%), which is nearest to S at 1.79 Å and S at 1.80 Å.", "r²SCAN": 819.0, "HSE06": 875.0, "PBEsol": 818.0, "RPBE": 808.0}, {"member": "C_S–C_S(-1)", "note": "In r²SCAN it lies 61% above the host's phonon bands. The light atom with the largest share is C (48%), which is nearest to C at 1.75 Å and W at 2.03 Å.", "r²SCAN": 724.0, "HSE06": 728.0, "PBEsol": 708.0, "RPBE": 705.0}, {"member": "C_S–C_S(-2)", "note": "In r²SCAN it lies 62% above the host's phonon bands. The light atom with the largest share is C (52%), which is nearest to C at 1.72 Å and W at 2.03 Å.", "r²SCAN": 730.0, "HSE06": 736.0, "PBEsol": 710.0, "RPBE": 710.0}, {"member": "C_S–C_S(0)", "note": "In r²SCAN it lies 61% above the host's phonon bands. The light atom with the largest share is C (48%), which is nearest to C at 1.77 Å and W at 2.03 Å.", "r²SCAN": 725.0, "HSE06": 728.0, "PBEsol": 709.0, "RPBE": 706.0}, {"member": "C_S–N_S(-1)", "note": "In r²SCAN it lies 68% above the host's phonon bands. The light atom with the largest share is C (96%), which is nearest to N at 1.66 Å and W at 2.03 Å.", "r²SCAN": 755.0, "HSE06": 773.0, "PBEsol": 740.0, "RPBE": 736.0}, {"member": "C_S–Mo_W(0)", "note": "In r²SCAN it lies 48% above the host's phonon bands. The light atom with the largest share is C (96%), which is nearest to W at 2.01 Å and W at 2.02 Å.", "r²SCAN": 667.0, "HSE06": 674.0, "PBEsol": 658.0, "RPBE": 653.0}], "agreement": {"margin": 10.0, "all methods": {"on_each_member's_sign": {"agree": 9, "disagree": 0}, "on_each_pair's_order": {"agree": 30, "disagree": 0, "too_close_to_tell": 6}}, "HSE06 against r²SCAN": {"on_each_member's_sign": {"agree": 9, "disagree": 0}, "on_each_pair's_order": {"agree": 30, "disagree": 0, "too_close_to_tell": 6}, "mean_difference": 15.9, "mean_absolute_difference_as_percent_of_the_mean_size": 2.1, "mean_absolute_difference_in_changes_between_members_as_percent_of_their_mean_size": 34.3}, "PBEsol against r²SCAN": {"on_each_member's_sign": {"agree": 9, "disagree": 0}, "on_each_pair's_order": {"agree": 30, "disagree": 0, "too_close_to_tell": 6}, "mean_difference": -14.0, "mean_absolute_difference_as_percent_of_the_mean_size": 1.9, "mean_absolute_difference_in_changes_between_members_as_percent_of_their_mean_size": 12.5}, "RPBE against r²SCAN": {"on_each_member's_sign": {"agree": 9, "disagree": 0}, "on_each_pair's_order": {"agree": 30, "disagree": 0, "too_close_to_tell": 6}, "mean_difference": -18.2, "mean_absolute_difference_as_percent_of_the_mean_size": 2.4, "mean_absolute_difference_in_changes_between_members_as_percent_of_their_mean_size": 8.8}}}]}